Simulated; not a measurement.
{"formula": "Ti4VS8", "space_group": "C2/m", "property": "orbital make-up of the electronic states", "method": {"name": "r²SCAN, with Löwdin's projections of the states", "program": "our DFT code", "known_error": "In our tests on 61 crystals, our DFT code and VASP agreed within 0.05 eV on a centre and 1 point on a share nine times in ten, but another choice of orbitals often changes a share by 10 to 60% of itself, and typically moves a centre by 0.1 eV, or by 0.3 for an early metal's d and 0.7 for a metal's p."}, "notes": ["Our DFT code projects the states on free atoms' orbitals, made orthogonal by Löwdin's method, and our own script averages over energy, so counts and shares are approximate.", "A shell's centre is the mean energy of the middle 80% of its filled states, over all its element's atoms, and its marks are the means around their 10% and 90% points. Its count includes its share of the bonds, so a formally empty shell has one too.", "Energies are from the Fermi level, and states are counted down to −17 eV. A shell may have gaps between its marks, so its centre is a mean and needn't be a level. Weight in a distant band can pull a mark far out, and the centre too.", "Densities of states are of both spins, and are converged to about 5%, except beside narrow peaks and in dips. Those at the Fermi level are averaged over about 0.1 eV, so beside a steep edge they take in its tail.", "The rest of the states lies in shells that aren't named, such as most elements' outer s, or in no orbital, as between the atoms. Most metals' empty p shells aren't projected on, so their neighbours' counts and shares take in part of that weight.", "The remaining notes are on the crystal's structure and ground state.", "Without a U, r²SCAN can turn an insulating sulfide or selenide with moments into a metal, as r²SCAN did GaV₄S₈ in our tests, though most such metals had no gap in HSE06 either.", "r²SCAN can give a metal moments that are too large, or that the real one lacks, and can choose the wrong order."], "caution": "The crystal's structure or ground state is in some doubt; see the notes after the results.", "structure": {"cell": {"a": 11.682, "b": 6.849, "c": 8.257, "beta": 134.31}, "sites": [["Ti", "4g", 0, 0.2616, 0], ["Ti", "4i", 0.2603, 0, 0.5078], ["V", "2c", 0, 0, 0.5], ["S", "4i", 0.0307, 0, 0.8267], ["S", "4i", 0.4578, 0, 0.1662], ["S", "8j", 0.2095, 0.2456, 0.6684]], "relaxed_in": "r²SCAN", "starting_structure": "a guess, made by putting other elements into another crystal's structure, and relaxing or resizing it with learned potentials"}, "values": {"filled_shells": {"Ti 3d": {"electrons_per_atom": 2.7, "centre_eV": -3.38, "lower_mark_eV": null, "upper_mark_eV": -0.3}, "V 3d": {"electrons_per_atom": 3.8, "centre_eV": -1.96, "lower_mark_eV": -5.6, "upper_mark_eV": -0.6}, "S 3p": {"electrons_per_atom": 4.6, "centre_eV": -3.86, "lower_mark_eV": -5.6, "upper_mark_eV": -2.1}}, "states_at_the_fermi_level_per_eV_per_atom": 0.41, "mean_states_per_eV_per_atom_in_ranges_from_the_fermi_level": {"−1.5 to 0 eV": 0.29, "−0.3 to 0 eV": 0.4, "0 to 0.3 eV": 0.46, "0 to 1.5 eV": 0.83}, "shares_at_the_fermi_level_percent": {"Ti 3d": 75, "S 3p": 13, "V 3d": 8, "the rest": 4}, "states_at_the_fermi_level_per_eV_per_atom_of_its_element": {"Ti 3d": 0.98, "V 3d": 0.43, "S 3p": 0.086}}, "ground_state": {"method": "r²SCAN", "program": "our DFT code", "energy_above_hull_meV_per_atom": 0, "magnetic_order": "antiferromagnetic"}, "notes_on_the_results": {"notes": ["Part of Ti 3d lies far down, among the s bands, which pull its lower mark down to −8.3 eV, so that isn't given as a value.", "Within 1.5 eV of the Fermi level the density of states, per eV and atom and averaged over about 0.1 eV, is highest (1.59) at +1.35 eV. Within 1.5 eV of the Fermi level it is lowest (0.041) at −1.10 eV.", "The remaining notes are on the crystal's structure and ground state.", "Learned potentials relaxed some other structures of this formula and put them higher, and DFT didn't calculate them, so one may still be lower."]}, "run_times": {"this_property": ["Our DFT code, r²SCAN single point with density of states (26 atoms, 108 k-points, 726-point k-mesh for the density of states, spin-polarised): 2.4 min on 16 vCPUs (AMD EPYC)."]}}